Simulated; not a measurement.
{"material": "amorphous Si₈₁La₁₃Al₆ oxynitride with 9% N", "family": "silicate, aluminate and oxynitride glasses", "design": {"Al": 6, "Mg": 0, "Sr": 0, "La": 13, "Y": 0, "Sc": 0, "Ta": 0, "Ti": 0, "nitrogen": 9}, "nominal_atomic_percent": {"Si": 28.69, "La": 4.61, "Al": 2.12, "O": 58.76, "N": 5.81}, "method": "One small cell of this glass, which a learned potential quenched from the melt. r²SCAN in the DFT code relaxed the atoms without spin, in a cell whose volume the potential had set, and HSE06 was run on the result. A gap lies between a cell's highest filled and lowest empty levels at Γ, so tail and defect states count. The formation energy is from the elements' crystals and O₂ and N₂ molecules, with no correction. The quench is many orders of magnitude faster than any real melt's, and the glass has no hydrogen or pores, so a deposited film may be denser or lighter. This composition may crystallise, unmix or lose nitrogen when it is really melted.", "check_against_measurements": "None of these values has been checked against measurements.", "atoms_in_the_cell": {"Al": 2, "La": 4, "N": 4, "O": 47, "Si": 22}, "shows_crystalline_order": false, "formation_energy_ev_per_atom": -2.858, "r2scan_gap_ev": 3.481, "hse06_gap_ev": 4.795, "relaxation": {"converged": true, "steps": 10, "energy_change_ev": -0.142, "largest_force_left_ev_per_angstrom": 0.033}, "structure_from_the_learned_potential": {"cubic_cell_side_angstrom": 10.454, "positions_angstrom": {"Al": [[7.889, 10.126, 0.044], [2.999, 6.855, 2.02]], "La": [[5.974, 8.275, 3.001], [9.774, 6.283, 2.769], [6.044, 4.643, 2.056], [4.613, 3.159, 6.723]], "N": [[3.199, 8.627, 1.373], [3.755, 3.657, 2.229], [1.731, 9.603, 7.448], [4.629, 4.62, 10.303]], "O": [[7.16, 6.58, 1.215], [2.825, 0.104, 3.235], [9.036, 2.257, 8.041], [3.357, 0.903, 7.362], [7.669, 2.24, 1.601], [9.466, 0.138, 5.229], [5.596, 8.413, 0.414], [7.244, 0.934, 9.541], [9.593, 9.363, 7.593], [7.2, 10.116, 1.754], [7.456, 1.263, 3.996], [8.567, 6.143, 6.452], [2.045, 0.752, 0.9], [5.915, 6.872, 5.831], [9.826, 1.835, 3.116], [0.902, 1.96, 6.644], [10.335, 2.446, 0.652], [1.867, 6.695, 3.373], [0.766, 8.639, 9.728], [7.699, 6.699, 3.973], [0.777, 9.265, 2.045], [3.795, 2.028, 4.565], [0.526, 5.983, 5.312], [7.86, 8.58, 5.737], [5.082, 9.916, 4.351], [2.288, 3.194, 10.401], [9.687, 7.549, 1.068], [7.835, 8.539, 9.749], [2.308, 5.623, 0.995], [4.632, 6.5, 2.6], [4.422, 5.675, 7.603], [5.172, 4.11, 4.52], [7.511, 0.395, 6.973], [6.421, 2.655, 7.673], [9.173, 2.778, 5.468], [1.156, 1.34, 9.042], [3.852, 9.741, 9.338], [9.04, 4.253, 2.168], [10.369, 4.39, 7.27], [0.37, 7.057, 7.664], [6.271, 6.487, 9.153], [9.554, 10.271, 0.414], [3.155, 6.754, 5.651], [3.742, 7.157, 9.554], [2.553, 4.364, 4.703], [4.321, 8.515, 7.102], [5.278, 1.265, 2.533]], "Si": [[4.742, 5.884, 9.256], [4.47, 6.985, 6.559], [9.005, 1.498, 4.472], [6.893, 1.077, 2.474], [1.32, 1.928, 0.082], [6.856, 7.44, 10.338], [9.275, 2.701, 1.831], [4.038, 8.524, 10.385], [2.084, 5.938, 4.767], [3.207, 4.275, 0.76], [7.526, 7.01, 5.553], [10.16, 5.906, 6.745], [4.256, 0.67, 3.717], [3.776, 3.577, 3.85], [3.427, 9.686, 7.771], [0.484, 8.628, 8.134], [1.66, 0.889, 7.597], [8.609, 9.833, 6.411], [10.376, 8.928, 0.661], [7.537, 1.58, 8.117], [9.983, 2.855, 6.888], [2.23, 9.936, 1.881]]}}, "structure_relaxed_by_dft": {"cubic_cell_side_angstrom": 10.454, "positions_angstrom": {"Al": [[7.834, 10.13, 0.038], [2.996, 6.871, 2.012]], "La": [[6.003, 8.24, 2.972], [9.824, 6.257, 2.76], [6.038, 4.611, 2.009], [4.636, 3.198, 6.703]], "N": [[3.204, 8.653, 1.373], [3.73, 3.712, 2.236], [1.712, 9.544, 7.548], [4.602, 4.648, 10.32]], "O": [[7.146, 6.525, 1.182], [2.833, 0.203, 3.18], [9.041, 2.21, 8.01], [3.327, 0.847, 7.344], [7.702, 2.246, 1.607], [9.497, 0.117, 5.253], [5.613, 8.392, 0.417], [7.203, 0.942, 9.512], [9.587, 9.303, 7.599], [7.132, 10.139, 1.736], [7.497, 1.224, 3.986], [8.611, 6.13, 6.468], [2.082, 0.768, 0.83], [5.965, 6.848, 5.892], [9.861, 1.775, 3.098], [0.895, 1.89, 6.608], [10.356, 2.465, 0.645], [1.856, 6.697, 3.365], [0.628, 8.59, 9.81], [7.712, 6.634, 3.989], [0.785, 9.33, 2.045], [3.786, 2.053, 4.582], [0.573, 6.024, 5.356], [7.9, 8.55, 5.687], [5.076, 9.945, 4.292], [2.277, 3.228, 10.356], [9.497, 7.725, 1.265], [7.841, 8.534, 9.756], [2.27, 5.649, 0.994], [4.622, 6.527, 2.59], [4.388, 5.69, 7.614], [5.134, 4.135, 4.557], [7.512, 0.344, 6.969], [6.453, 2.641, 7.597], [9.195, 2.747, 5.44], [1.13, 1.362, 9.012], [3.897, 9.754, 9.34], [9.106, 4.224, 2.207], [10.396, 4.343, 7.239], [0.374, 6.991, 7.748], [6.259, 6.496, 9.13], [9.494, 10.349, 0.424], [3.239, 6.754, 5.584], [3.74, 7.176, 9.572], [2.526, 4.376, 4.708], [4.322, 8.507, 7.1], [5.308, 1.401, 2.562]], "Si": [[4.733, 5.903, 9.262], [4.498, 6.981, 6.56], [9.041, 1.456, 4.453], [6.898, 1.1, 2.472], [1.322, 1.949, 0.05], [6.866, 7.42, 10.325], [9.311, 2.682, 1.844], [4.063, 8.537, 10.398], [2.111, 5.954, 4.76], [3.167, 4.304, 0.757], [7.562, 6.974, 5.554], [10.194, 5.879, 6.763], [4.271, 0.726, 3.695], [3.751, 3.603, 3.855], [3.416, 9.653, 7.8], [0.446, 8.568, 8.211], [1.64, 0.838, 7.596], [8.626, 9.795, 6.404], [10.289, 9.007, 0.742], [7.535, 1.548, 8.085], [9.992, 2.81, 6.86], [2.246, 9.979, 1.849]]}}, "run_times": ["a learned potential's quench at 7 K/ps in LAMMPS, 4 melts to a run, 4 runs (398 to 401 atoms): 4,586 to 4,746 s each on 4 vCPUs (AMD EPYC).", "a learned potential's quench of 6 small cells in LAMMPS (79 atoms): 172 s on 4 vCPUs (Intel Xeon).", "r²SCAN relaxation, 6 runs (79 to 82 atoms): 53 to 80 s each on 16 vCPUs (Intel Xeon).", "r²SCAN single point, 6 runs (79 to 82 atoms): 9 to 13 s each on 16 vCPUs (Intel Xeon).", "HSE06 single point, 6 runs (79 to 82 atoms): 17 to 41 s each on 16 vCPUs (Intel Xeon)."]}